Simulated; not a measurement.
{"material": "I4/mmm Hf₃Te₂(001) on Fm-3m PbSe(110)", "family": "metals on semiconductors and insulators", "design": {"substrate": "PbSe", "film": "Hf3Te2", "fit": 1}, "method": "One abrupt interface between two stoichiometric slabs in vacuum, at 0 K, with the film strained to the substrate. Indices are on the axes of each space group's standard setting. Each crystal was relaxed beforehand in r²SCAN+rVV10 in VASP. The learned potential PET-MAD ranked its faces and endings, and with D3 chose the arrangement, and but for magnetic metals and some other magnets set the film's thinning and inner displacements and each slab's far face, which DFT holds as they are. r²SCAN+rVV10 in our DFT code (PAW, 480 eV, dipole correction) relaxed up to 6 Å on each side of the interface, and the same atoms of each slab alone, for up to three pairs of endings. The values are those of the pair with the highest work of separation less the cost of its two cuts, which is the potential's less what the bare slabs gain in DFT. Band edges are those of the unstrained bulk crystals in HSE06, plus any spin–orbit shift, lined up by the atoms' potentials in each slab's middle, and followed to the interface along any field there. The spin–orbit shifts of PbSe are HSE06's own, on that build. They're how far the whole zone's edges move, against the mean potential, when the coupling is turned on.", "check_against_measurements": {"summary": "The barriers were compared with published measurements on 249 pairs, whatever face was measured and with a pair's two barriers related by its measured gap, and were 0.45 eV off for electrons and 0.53 for holes (root mean square), with the largest misses on wide gaps. Their differences between two substrates under one metal beat predicting none, though for electrons only narrowly without the gaps of over 5 eV, but those between two metals on one substrate didn't: they were 0.44 eV off against 0.38, though 70% of those measured at 0.2 eV or more had the right sign. The works were compared with those of 62 pairs, mostly from liquid drops on ceramics or glass and then raised by 28% (the median by which the solid metals' calculated surface energies exceed their liquids' measured surface tensions), and were 0.76 J/m² too high on average, most of all on nitrides, SiC and diamond, and their differences were worse than predicting none (1.04 against 0.54 J/m²). The dipole is unchecked. Where two metals' barriers were calculated to differ by 0.65 eV or more, the measured difference was typically a third of that, so a ranking of metals is the calculation's, and may not hold in real contacts. The 25 electron barriers that were calculated at 0.6 eV or less, with 1.5 eV or more for holes, were 0.5 eV too low on average. About a fifth of the library was added after this comparison: most of its magnets, ordered alloys and semimetals, every crystal of over 24 atoms, and those with Pr, Nd or a noble gas. Eleven electron barriers with those metals, seven of them Cr's, were then 0.77 eV off, or 0.43 without Cr on BN, which was 2.2 eV too low. Three more were stopped unfinished.", "properties": {"electron barrier": {"bar": "missed, with an error in a change of substrate of 0.63 eV, against a bar of 0.40 and 1.31 for predicting no change", "least_change_taken_as_resolved": "0.65 eV"}, "hole barrier": {"bar": "missed, with an error in a change of substrate of 0.80 eV, against a bar of 0.40 and 1.71 for predicting no change", "least_change_taken_as_resolved": "0.8 eV"}}, "failed": {"a barrier's change between two metals on one substrate": "an error of 0.44 eV, against a bar of 0.40 and 0.38 for predicting no change", "work of separation": "an error in a change of 1.04 J/m², against a bar of 0.45 and 0.54 for predicting no change"}}, "known_limit": "Against measurements of liquid metals on crystals with a gap, this method's works of separation did worse than predicting no change. They are those of ideal, clean faces, and can be many times the measured ones, above all on diamond, SiC and nitrides. Our DFT code often warns that a k-mesh, which is shifted off Γ, lacks the crystal's symmetry. For 107 bulk crystals with that warning, the HSE06 gaps were within 0.1 eV of VASP's. Its effect on the slabs is untested.", "warnings": ["Nothing tests how far the two crystals would react in time, or whether this interface could be grown. Other faces, endings or oxygen contents can give very different values."], "caution": "Some of these results are doubtful; see the notes after them.", "substrate": {"formula": "PbSe", "space_group": "Fm-3m", "lattice_lengths_A": [6.145, 6.145, 6.145], "face": "(110)", "cells_in_the_ending": 1, "outer_planes_before_relaxing": "PbSe, PbSe at 2.2 Å", "on_the_relaxed_bare_face": "each element's outermost atom lies at a depth of 0.0 Å for Se and 0.0 Å for Pb", "hse06_gap_eV": 0.15, "r2scan_rvv10_gap_without_spin_orbit_coupling_eV": 0.57, "spin_orbit_coupling_included": true, "bare_ionisation_energy_eV": 4.62, "bare_electron_affinity_eV": 4.46}, "film": {"formula": "Hf3Te2", "space_group": "I4/mmm", "lattice_lengths_A": [3.68, 3.68, 18.276], "face": "(001)", "cells_in_the_ending": 1, "outer_planes_before_relaxing": "Te, Hf at 1.3 Å", "on_the_relaxed_bare_face": "each element's outermost atom lies at a depth of 0.0 Å for Te and 1.3 Å for Hf", "note": "The lattice lengths are the unstrained crystal's, and the bare levels the strained film's.", "bare_work_function_eV": 4.04}, "fit": "6 cells of Hf₃Te₂(001) on 3 of PbSe(110), with [010] along [1-1-2], in 80.1 Å² and 126 atoms; the film is strained by +2.3% and −3.6% in the plane and +0.6% along its normal", "values": {"electron_barrier_eV": null, "hole_barrier_eV": null, "work_of_separation_J_per_m2": 0.35, "shortest_distance_across_A": 3.47, "interface_dipole_eV": null}, "standard_errors": {"electron_barrier_eV": null, "hole_barrier_eV": null, "interface_dipole_eV": null}, "definitions": {"electron_barrier_eV": "The substrate's conduction edge less the Fermi level.", "hole_barrier_eV": "The Fermi level less the substrate's valence edge.", "work_of_separation_J_per_m2": "The energy to part the interface into two relaxed slabs, with the film still strained.", "shortest_distance_across_A": "The shortest distance between an atom of the substrate and one of the film.", "interface_dipole_eV": "How far joining raises the film's levels against the substrate's, from where a common vacuum level puts them.", "standard_errors": "Rough allowances for tied endings, a field in a slab, charge in r²SCAN's bands or a semimetal's gap on the k-mesh. They aren't statistical, and leave out the method's own error."}, "search": ["the learned potential PET-MAD, with D3's dispersion, relaxed 32 placings, and has a work of separation of 0.34 J/m² for this one", "PbSe ends, before relaxing and in one cell of its face, in PbSe, PbSe at 2.2 Å", "Hf₃Te₂ ends, before relaxing and in one cell of its face, in Te, Hf at 1.3 Å"], "other_endings": [], "bonding": "shortest distance across 3.47 Å (Te–Pb, the film's atom first); contacts within 1.17 times their covalent radii and 0.7 Å of both atoms' shortest: none", "structure": {"cell_A": [[4.345, 6.145, 0.0], [-8.69, 6.145, 0.0], [0.0, 0.0, 53.76]], "symbols": "Pb Se Pb Se Pb Se Pb Se Pb Se Pb Se Pb Se Pb Se Pb Se Pb Se Pb Se Pb Se Pb Se Pb Se Pb Se Pb Se Pb Se Pb Se Pb Se Pb Se Pb Se Pb Se Pb Se Pb Se Pb Se Pb Se Pb Se Pb Se Pb Se Pb Se Pb Se Pb Se Pb Se Te Hf Hf Hf Te Te Hf Hf Hf Te Te Hf Hf Hf Te Te Hf Hf Hf Te Te Hf Hf Hf Te Te Hf Hf Hf Te Te Hf Hf Hf Te Te Hf Hf Hf Te Te Hf Hf Hf Te Te Hf Hf Hf Te Te Hf Hf Hf Te Te Hf Hf Hf Te", "substrate_atoms": 66, "positions_from_the_learned_potential_A": [[-4.34, 6.34, 6.88], [-4.35, 9.13, 6.84], [-2.18, 9.23, 8.79], [-2.17, 6.14, 8.81], [-4.34, 6.17, 11.19], [-4.34, 9.18, 11.19], [-2.17, 9.22, 13.28], [-2.17, 6.14, 13.28], [-4.35, 6.14, 15.45], [-4.35, 9.22, 15.45], [-2.17, 9.22, 17.62], [-2.17, 6.14, 17.62], [-4.35, 6.14, 19.79], [-4.35, 9.22, 19.79], [-2.17, 9.22, 21.97], [-2.17, 6.14, 21.97], [-4.34, 6.22, 24.06], [-4.35, 9.17, 24.05], [-2.19, 9.26, 26.44], [-2.16, 6.18, 26.47], [-4.35, 6.35, 28.39], [-4.33, 9.19, 28.43], [0.0, 0.2, 6.88], [-0.0, 2.99, 6.84], [2.17, 3.08, 8.79], [-6.52, 6.14, 8.81], [0.0, 0.03, 11.19], [0.0, 3.04, 11.19], [2.17, 3.07, 13.28], [-6.52, 6.14, 13.28], [0.0, 0.0, 15.45], [0.0, 3.07, 15.45], [2.17, 3.07, 17.62], [-6.52, 6.14, 17.62], [0.0, 0.0, 19.79], [0.0, 3.07, 19.79], [2.17, 3.07, 21.97], [-6.52, 6.14, 21.97], [0.01, 0.08, 24.06], [0.01, 3.03, 24.05], [2.16, 3.11, 26.48], [-6.5, 6.18, 26.37], [-0.0, 0.16, 28.29], [-0.01, 2.99, 28.44], [0.0, 6.34, 6.88], [-0.0, 9.13, 6.84], [-2.18, 3.08, 8.79], [2.17, 6.14, 8.81], [0.0, 6.17, 11.19], [0.0, 9.18, 11.19], [-2.17, 3.07, 13.28], [2.17, 6.14, 13.28], [0.0, 6.14, 15.45], [-4.35, 3.07, 15.45], [-2.17, 3.07, 17.62], [2.17, 6.14, 17.62], [0.0, 6.14, 19.79], [-4.35, 3.07, 19.79], [-2.17, 3.07, 21.97], [2.17, 6.14, 21.97], [0.01, 6.22, 24.06], [0.0, 9.17, 24.05], [-2.15, 3.12, 26.46], [2.14, 6.18, 26.38], [0.03, 6.39, 28.4], [-0.0, 9.2, 28.36], [-3.14, 4.46, 46.92], [-1.33, 10.1, 45.59], [-3.14, 4.47, 43.9], [-1.33, 10.1, 42.19], [-3.14, 4.46, 40.87], [-1.33, 10.1, 37.77], [-3.14, 4.47, 36.44], [-1.34, 10.11, 34.74], [-3.15, 4.45, 33.04], [-0.62, 4.97, 31.72], [-0.24, 2.41, 46.92], [1.57, 8.05, 45.59], [-0.24, 2.42, 43.9], [1.57, 8.05, 42.19], [-0.24, 2.42, 40.87], [1.57, 8.05, 37.77], [-0.24, 2.42, 36.44], [1.58, 8.04, 34.73], [-0.24, 2.42, 33.04], [-6.4, 9.07, 31.7], [-6.03, 6.51, 46.92], [-4.23, 12.14, 45.59], [-6.03, 6.51, 43.9], [-4.22, 12.15, 42.19], [-6.04, 6.51, 40.87], [-4.23, 12.15, 37.77], [-6.04, 6.51, 36.44], [-4.22, 12.15, 34.74], [-6.03, 6.52, 33.03], [-3.48, 7.02, 31.72], [-0.97, 7.53, 46.92], [-3.5, 7.02, 45.59], [-0.96, 7.54, 43.9], [-3.5, 7.03, 42.19], [-0.97, 7.54, 40.87], [-3.5, 7.02, 37.77], [-0.97, 7.54, 36.44], [-3.5, 7.02, 34.74], [-0.96, 7.55, 33.05], [1.57, 8.04, 31.69], [1.93, 5.49, 46.92], [-0.6, 4.98, 45.59], [1.93, 5.49, 43.9], [-0.6, 4.98, 42.19], [1.93, 5.49, 40.87], [-0.61, 4.98, 37.77], [1.93, 5.49, 36.44], [-0.61, 4.98, 34.74], [1.92, 5.48, 33.04], [-4.23, 12.14, 31.73], [-3.86, 9.58, 46.92], [-6.4, 9.07, 45.59], [-3.86, 9.59, 43.9], [-6.4, 9.07, 42.19], [-3.86, 9.59, 40.87], [-6.4, 9.07, 37.77], [-3.86, 9.59, 36.44], [-6.4, 9.06, 34.73], [-3.87, 9.58, 33.04], [-1.34, 10.1, 31.71]], "relaxed_positions_A": [[-4.34, 6.34, 6.88], [-4.35, 9.13, 6.84], [-2.18, 9.23, 8.79], [-2.17, 6.14, 8.81], [-4.34, 6.17, 11.19], [-4.34, 9.18, 11.19], [-2.17, 9.22, 13.28], [-2.17, 6.14, 13.28], [-4.35, 6.14, 15.45], [-4.35, 9.22, 15.45], [-2.17, 9.22, 17.62], [-2.17, 6.14, 17.62], [-4.35, 6.14, 19.79], [-4.35, 9.22, 19.79], [-2.17, 9.22, 21.97], [-2.17, 6.14, 21.97], [-4.34, 6.23, 24.04], [-4.35, 9.18, 24.06], [-2.18, 9.28, 26.43], [-2.16, 6.17, 26.45], [-4.36, 6.34, 28.34], [-4.33, 9.2, 28.43], [0.0, 0.2, 6.88], [-0.0, 2.99, 6.84], [2.17, 3.08, 8.79], [-6.52, 6.14, 8.81], [0.0, 0.03, 11.19], [0.0, 3.04, 11.19], [2.17, 3.07, 13.28], [-6.52, 6.14, 13.28], [0.0, 0.0, 15.45], [0.0, 3.07, 15.45], [2.17, 3.07, 17.62], [-6.52, 6.14, 17.62], [0.0, 0.0, 19.79], [0.0, 3.07, 19.79], [2.17, 3.07, 21.97], [-6.52, 6.14, 21.97], [0.0, 0.08, 24.04], [0.01, 3.03, 24.06], [2.17, 3.13, 26.47], [-6.5, 6.17, 26.36], [-0.0, 0.18, 28.27], [-0.01, 3.01, 28.44], [0.0, 6.34, 6.88], [-0.0, 9.13, 6.84], [-2.18, 3.08, 8.79], [2.17, 6.14, 8.81], [0.0, 6.17, 11.19], [0.0, 9.18, 11.19], [-2.17, 3.07, 13.28], [2.17, 6.14, 13.28], [0.0, 6.14, 15.45], [-4.35, 3.07, 15.45], [-2.17, 3.07, 17.62], [2.17, 6.14, 17.62], [0.0, 6.14, 19.79], [-4.35, 3.07, 19.79], [-2.17, 3.07, 21.97], [2.17, 6.14, 21.97], [0.0, 6.23, 24.04], [0.0, 9.18, 24.06], [-2.15, 3.14, 26.44], [2.14, 6.17, 26.37], [0.02, 6.37, 28.35], [0.0, 9.2, 28.36], [-3.14, 4.46, 46.95], [-1.33, 10.09, 45.62], [-3.14, 4.46, 43.93], [-1.33, 10.09, 42.22], [-3.14, 4.46, 40.9], [-1.33, 10.09, 37.8], [-3.14, 4.46, 36.47], [-1.33, 10.1, 34.74], [-3.14, 4.45, 33.03], [-0.61, 4.97, 31.7], [-0.24, 2.41, 46.95], [1.57, 8.04, 45.62], [-0.24, 2.41, 43.93], [1.57, 8.04, 42.22], [-0.24, 2.41, 40.9], [1.57, 8.04, 37.8], [-0.24, 2.41, 36.47], [1.57, 8.04, 34.74], [-0.24, 2.41, 33.03], [-6.4, 9.07, 31.68], [-6.03, 6.5, 46.95], [-4.22, 12.14, 45.62], [-6.03, 6.51, 43.93], [-4.22, 12.14, 42.22], [-6.03, 6.51, 40.9], [-4.23, 12.14, 37.8], [-6.03, 6.51, 36.47], [-4.22, 12.14, 34.75], [-6.03, 6.51, 33.04], [-3.49, 7.02, 31.7], [-0.96, 7.53, 46.95], [-3.5, 7.02, 45.62], [-0.96, 7.53, 43.93], [-3.5, 7.02, 42.22], [-0.97, 7.53, 40.9], [-3.5, 7.02, 37.8], [-0.97, 7.53, 36.47], [-3.5, 7.02, 34.75], [-0.96, 7.54, 33.04], [1.57, 8.04, 31.68], [1.93, 5.48, 46.95], [-0.6, 4.97, 45.62], [1.93, 5.48, 43.93], [-0.6, 4.97, 42.22], [1.93, 5.48, 40.9], [-0.6, 4.97, 37.8], [1.93, 5.48, 36.47], [-0.61, 4.98, 34.75], [1.93, 5.48, 33.04], [-4.22, 12.14, 31.72], [-3.86, 9.58, 46.95], [-6.4, 9.07, 45.62], [-3.86, 9.58, 43.93], [-6.4, 9.07, 42.22], [-3.86, 9.58, 40.9], [-6.4, 9.07, 37.8], [-3.86, 9.58, 36.47], [-6.4, 9.07, 34.74], [-3.86, 9.58, 33.03], [-1.33, 10.1, 31.69]], "largest_force_eV_per_A": 0.037}, "notes_on_the_results": {"warnings": ["Spin–orbit coupling may close or invert PbSe's gap, so its edges may be out by a few tenths of an eV.", "The comparison with measurements had no search of the whole zone, and took every spin–orbit shift from r²SCAN, so it doesn't test how the edges of PbSe are found here."], "why_null": "Values of electron_barrier_eV, hole_barrier_eV and interface_dipole_eV that aren't known to be sound are left out."}, "run_times": ["structure search with the learned potential PET-MAD and D3 (126 atoms): 183 s on 16 vCPUs (AMD EPYC).", "r²SCAN+rVV10 potentials and edges of a bulk crystal in our DFT code (2 atoms): 4 s on 16 vCPUs (AMD EPYC).", "HSE06 band edges of a bulk crystal in our DFT code (2 atoms): 6 s on 16 vCPUs (AMD EPYC).", "r²SCAN+rVV10 relaxation of a slab in our DFT code, 3 runs (60 to 126 atoms): 43 to 378 s each on 16 vCPUs (AMD EPYC, Intel Xeon).", "r²SCAN+rVV10 single point of a slab in our DFT code, 3 runs (60 to 126 atoms): 127 to 689 s each on 16 vCPUs (AMD EPYC).", "HSE06 band edges of PbSe, at listed points and over the zone, in our DFT code (2 atoms): 9 s on 16 vCPUs (Intel Xeon).", "HSE06 band edges of PbSe over the zone, without and with spin–orbit coupling, each started from r²SCAN, in our DFT code (2 atoms): 41 s on 16 vCPUs (Intel Xeon)."]}